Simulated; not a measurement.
{"title": "Ordered monolayers of R–COOH (R = 11-hydroxyundecyl) on bare Ru(0001)", "method": "Plane-wave PAW DFT in VASP 6.6.1, at 0 K with no vibrations. rev-vdW-DF2 relaxed the structures, and r²SCAN+rVV10, optB88-vdW and BEEF-vdW are single points on those. The three vdW-DFs use VASP's recommended PAW datasets at 500 eV, and r²SCAN+rVV10 harder ones at 600 eV. The single points have real-space projectors, a dipole correction and on a metal a finer mesh of k-points than the relaxations. Smearing is Gaussian, of 0.15 eV on a metal and otherwise 0.03, and energies are extrapolated to none. At each density, rigid molecules with extended chains were packed from random starts, the learned potential PET-MAD-S with D3 relaxed and varied the best of those, and DFT relaxed the lowest few. The free molecule is the lowest of up to four conformers, with its chain extended.", "known_errors": "This kind of calculation missed our marks against measured monolayers, each of which was compared at its measured density, or else at the one with the lowest energy per molecule. For 33 layers the change of work function was off by 0.5 to 0.6 eV (69 to 87%, by the functional), mostly too negative, which is about as poor as guessing one value. Only 8 of those were measured from a clean face, and there rev-vdW-DF2 was off by 0.4 eV (56%). The tilts of 22 were off by 23° (109%), mostly too large. The thicknesses of 13 were off by 18%, and the densities of 18 by 19%, both mostly too small. The energies are unchecked. A second, harder search of 55 random layers found a packing over 0.1 eV lower for 3 of them, by up to 0.3 eV (16%). It moved their changes of work function, which depend strongly on the packing, by about 0.14 eV (12%) on average, and by up to 1.6 eV. Finer k-points moved 16 layers' energies by at most 0.02 eV (0.3% on average). The layer is a perfect crystal with at most three molecules in its cell, on a flat face. So small a cell can space the heads unevenly, which overstates a layer's crowding. A real layer has disordered chains, domains and pinholes, and may rebuild the face, as thiolates do on Cu, Ag and Au by binding adatoms. The search started from the stated form of the head, with acidic protons free to move, so another form may be lower. No barrier to forming the layer, or to its falling apart, was calculated. The energies leave out the entropy that a gas loses on binding, and any solvent, so they don't by themselves say which density forms. ", "face": {"name": "bare Ru(0001)", "made": "The slab was cut from the bulk crystal, with 4 atomic layers. The lowest 2 are held at the bulk's places. It keeps the lattice constants of r²SCAN+rVV10, and was relaxed again in each layer's own cell."}, "molecule": {"formula": "C₁₂H₂₄O₃", "smiles": "OC(=O)CCCCCCCCCCCO", "R": "11-hydroxyundecyl"}, "equation": "R–COOH → RCOO* + ½ H₂", "notation": "* marks what is on the face, and a negative energy is downhill from the clean face and the gas. A tilt is from the face's normal, and the thickness runs from the clean face's highest atom to each molecule's highest, both other than H, and is averaged over the cell's molecules. The change of work function is that of the vacuum level over the face, against that under the slab.", "layers": [{"molecules_per_nm²": 5.29, "area_per_molecule_Å²": 18.9, "molecules_in_the_cell": 1, "k_points": "10×10", "energy_of_the_equation_per_molecule_eV": {"rev-vdW-DF2": -2.18, "r²SCAN+rVV10": -2.32, "optB88-vdW": -2.64, "BEEF-vdW": -1.81}, "energy_per_area_in_rev-vdW-DF2_eV_per_nm²": -11.5, "change_of_work_function_eV": {"rev-vdW-DF2": -2.26, "r²SCAN+rVV10": -2.27, "optB88-vdW": -2.18, "BEEF-vdW": -2.01}, "work_function_of_the_clean_slab_eV": {"rev-vdW-DF2": 5.35, "r²SCAN+rVV10": 5.16, "optB88-vdW": 5.31, "BEEF-vdW": 5.23}, "tilt_of_each_tail_degrees": [10], "thickness_Å": 17.6, "gauche_bonds_within_the_cell's_tails": 0, "each_molecule's_bonds_to_the_face_Å": ["O–Ru 2.08, O–Ru 2.12"], "packings_relaxed_with_the_potential": 55, "DFT's_other_packings_above_it_eV_per_molecule": [0.02, 0.07]}, {"molecules_per_nm²": 4.54, "area_per_molecule_Å²": 22.0, "molecules_in_the_cell": 2, "k_points": "5×9", "energy_of_the_equation_per_molecule_eV": {"rev-vdW-DF2": -2.26, "r²SCAN+rVV10": -2.46, "optB88-vdW": -2.73, "BEEF-vdW": -1.67}, "energy_per_area_in_rev-vdW-DF2_eV_per_nm²": -10.2, "change_of_work_function_eV": {"rev-vdW-DF2": -1.88, "r²SCAN+rVV10": -1.9, "optB88-vdW": -1.82, "BEEF-vdW": -1.66}, "work_function_of_the_clean_slab_eV": {"rev-vdW-DF2": 5.34, "r²SCAN+rVV10": 5.16, "optB88-vdW": 5.32, "BEEF-vdW": 5.23}, "tilt_of_each_tail_degrees": [40, 41], "thickness_Å": 14.4, "gauche_bonds_within_the_cell's_tails": 0, "each_molecule's_bonds_to_the_face_Å": ["O–Ru 2.10, O–Ru 2.11", "O–Ru 2.09, O–Ru 2.12"], "packings_relaxed_with_the_potential": 80, "DFT's_other_packings_above_it_eV_per_molecule": [0.01, 0.03]}, {"molecules_per_nm²": 3.97, "area_per_molecule_Å²": 25.2, "molecules_in_the_cell": 1, "k_points": "8×9", "energy_of_the_equation_per_molecule_eV": {"rev-vdW-DF2": -2.2, "r²SCAN+rVV10": -2.38, "optB88-vdW": -2.67, "BEEF-vdW": -1.66}, "energy_per_area_in_rev-vdW-DF2_eV_per_nm²": -8.7, "change_of_work_function_eV": {"rev-vdW-DF2": -2.68, "r²SCAN+rVV10": -2.7, "optB88-vdW": -2.63, "BEEF-vdW": -2.49}, "work_function_of_the_clean_slab_eV": {"rev-vdW-DF2": 5.34, "r²SCAN+rVV10": 5.17, "optB88-vdW": 5.32, "BEEF-vdW": 5.23}, "tilt_of_each_tail_degrees": [48], "thickness_Å": 12.7, "gauche_bonds_within_the_cell's_tails": 0, "each_molecule's_bonds_to_the_face_Å": ["O–Ru 2.10, O–Ru 2.10"], "packings_relaxed_with_the_potential": 73, "DFT's_other_packings_above_it_eV_per_molecule": [0.02, 0.02]}], "between_the_densities": {"molecules_per_nm²_with_the_lowest_energy_per_molecule": {"rev-vdW-DF2": 4.54, "r²SCAN+rVV10": 4.54, "optB88-vdW": 4.54, "BEEF-vdW": 5.29}, "one_density_is_within_0.05_eV_of_the_lowest_in_every_method": false, "energy_of_each_added_molecule_eV": {"from 3.97 to 4.54 per nm²": {"rev-vdW-DF2": -2.6, "r²SCAN+rVV10": -3.0, "optB88-vdW": -3.1, "BEEF-vdW": -1.8}, "from 4.54 to 5.29 per nm²": {"rev-vdW-DF2": -1.7, "r²SCAN+rVV10": -1.5, "optB88-vdW": -2.1, "BEEF-vdW": -2.6}}, "note": "An added molecule's energy is a small difference between two layers, which magnifies their errors several times."}, "structure_of_one_layer": {"molecules_per_nm²": 4.54, "cell_Å": [[-9.44, 2.336, 0.0], [0.0, -4.671, 0.0], [0.0, 0.0, 42.0]], "atoms_Å": ["Ru -6.74 -0.78 1.00 held", "Ru -5.39 -1.56 3.13 held", "Ru -6.75 -0.77 5.28", "Ru -5.40 -1.55 7.36", "Ru -8.09 1.56 1.00 held", "Ru -6.74 0.78 3.13 held", "Ru -8.09 1.57 5.28", "Ru -6.72 0.78 7.30", "Ru -4.05 -0.78 1.00 held", "Ru -2.70 -1.56 3.13 held", "Ru -4.04 -0.78 5.27", "Ru -2.70 -1.55 7.35", "Ru -5.39 -3.11 1.00 held", "Ru -4.05 0.78 3.13 held", "Ru -5.39 -3.11 5.27", "Ru -4.05 0.78 7.31", "Ru -1.35 -0.78 1.00 held", "Ru 0.00 -1.56 3.13 held", "Ru -1.34 -0.78 5.28", "Ru -0.02 -1.55 7.37", "Ru -2.70 -3.11 1.00 held", "Ru -1.35 -3.89 3.13 held", "Ru -2.70 -3.11 5.27", "Ru -1.36 -3.89 7.30", "Ru 0.00 -3.11 1.00 held", "Ru -8.09 -1.56 3.13 held", "Ru -0.00 -3.11 5.28", "Ru -8.07 -1.54 7.36", "O -7.84 -1.55 9.46", "C -6.71 -1.73 10.03", "O -5.57 -1.66 9.45", "C -6.71 -2.06 11.51", "C -5.52 -2.91 11.96", "C -5.64 -3.30 13.43", "C -4.50 -4.20 13.93", "C -4.67 -4.61 15.40", "C -3.56 -5.51 15.92", "C -3.72 -5.92 17.39", "C -2.58 -6.81 17.87", "C -2.65 -7.22 19.35", "C -1.47 -8.12 19.73", "C -1.38 -8.45 21.21", "O -0.35 -9.42 21.49", "H -6.74 -1.11 12.07", "H -7.67 -2.58 11.72", "H -4.58 -2.36 11.77", "H -5.46 -3.82 11.33", "H -6.60 -3.82 13.60", "H -5.67 -2.39 14.05", "H -3.53 -3.68 13.80", "H -4.45 -5.11 13.30", "H -5.65 -5.12 15.53", "H -4.72 -3.70 16.03", "H -2.58 -5.00 15.80", "H -3.50 -6.43 15.30", "H -4.69 -6.44 17.53", "H -3.77 -5.01 18.02", "H -1.62 -6.30 17.69", "H -2.55 -7.73 17.25", "H -2.64 -6.31 19.98", "H -3.61 -7.73 19.56", "H -0.53 -7.62 19.42", "H -1.53 -9.07 19.16", "H -1.22 -7.53 21.80", "H -2.33 -8.91 21.56", "H 0.50 -8.97 21.65", "O -11.97 0.98 9.43", "C -10.84 1.17 10.00", "O -9.70 0.93 9.47", "C -10.89 1.78 11.38", "C -11.03 0.75 12.52", "C -9.70 0.22 13.04", "C -9.90 -0.70 14.25", "C -8.62 -1.13 14.95", "C -8.89 -2.03 16.15", "C -7.65 -2.44 16.94", "C -8.00 -3.37 18.10", "C -6.84 -3.81 18.99", "C -7.35 -4.74 20.08", "C -6.31 -5.20 21.08", "O -6.97 -6.17 21.94", "H -9.99 2.39 11.52", "H -11.77 2.44 11.38", "H -11.68 -0.08 12.19", "H -11.56 1.23 13.36", "H -9.07 1.08 13.35", "H -9.14 -0.30 12.24", "H -10.46 -1.60 13.93", "H -10.55 -0.19 14.98", "H -8.07 -0.23 15.28", "H -7.95 -1.65 14.24", "H -9.42 -2.95 15.80", "H -9.60 -1.52 16.83", "H -7.14 -1.54 17.33", "H -6.92 -2.94 16.27", "H -8.49 -4.28 17.68", "H -8.77 -2.89 18.73", "H -6.06 -4.31 18.38", "H -6.36 -2.92 19.44", "H -7.78 -5.64 19.61", "H -8.16 -4.24 20.63", "H -5.44 -5.68 20.58", "H -5.94 -4.35 21.68", "H -6.42 -6.35 22.72"]}, "run_times": ["rev-vdW-DF2 relaxation of a molecule in VASP, with the learned potential PET-MAD-S choosing the steps, 3 runs (39 atoms): 444 to 536 s each on 32 vCPUs (AMD EPYC).", "single points of a molecule in VASP, in rev-vdW-DF2, optB88-vdW, BEEF-vdW (39 atoms): 585 s on 32 vCPUs (AMD EPYC).", "single points of a molecule in VASP, in r²SCAN+rVV10 (39 atoms): 527 s on 32 vCPUs (AMD EPYC).", "rev-vdW-DF2 relaxation of a molecule in VASP, with the learned potential PET-MAD-S choosing the steps (2 atoms): 160 s on 8 vCPUs (AMD EPYC).", "single points of a molecule in VASP, in rev-vdW-DF2, optB88-vdW, BEEF-vdW (2 atoms): 206 s on 8 vCPUs (AMD EPYC).", "single points of a molecule in VASP, in r²SCAN+rVV10 (2 atoms): 183 s on 8 vCPUs (AMD EPYC).", "search over packings with the learned potential PET-MAD-S and D3, 2 runs (50 to 54 atoms): 324 to 328 s each on 16 vCPUs (AMD EPYC).", "rev-vdW-DF2 relaxation in VASP, with the learned potential PET-MAD-S choosing the steps, 11 runs (12 to 50 atoms): 761 to 3,980 s each on 16 vCPUs (AMD EPYC, Intel Xeon).", "single points in VASP, in rev-vdW-DF2, optB88-vdW, BEEF-vdW, 6 runs (12 to 50 atoms): 1,939 to 7,109 s each on 16 vCPUs (AMD EPYC).", "single points in VASP, in r²SCAN+rVV10, 6 runs (12 to 104 atoms): 1,396 to 8,858 s each on 32 vCPUs (AMD EPYC, Intel Xeon).", "single points in VASP, in rev-vdW-DF2, with spin (50 atoms): 1,172 s on 16 vCPUs (AMD EPYC).", "search over packings with the learned potential PET-MAD-S and D3 (104 atoms): 477 s on 32 vCPUs (Intel Xeon).", "rev-vdW-DF2 relaxation in VASP, with the learned potential PET-MAD-S choosing the steps, 6 runs (54 to 104 atoms): 761 to 3,625 s each on 32 vCPUs (AMD EPYC, Intel Xeon).", "single points in VASP, in rev-vdW-DF2, optB88-vdW, BEEF-vdW, 4 runs (54 to 104 atoms): 1,804 to 7,526 s each on 32 vCPUs (AMD EPYC).", "single points in VASP, in rev-vdW-DF2, with spin, 2 runs (54 to 104 atoms): 688 to 1,777 s each on 32 vCPUs (AMD EPYC, Intel Xeon)."]}